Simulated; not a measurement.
{"formula": "RbZn4SbO7", "space_group": "P6_3mc", "property": "band gap", "method": {"name": "HSE06, without phonons or spin–orbit coupling, but for the values that name the coupling", "program": "dft", "known_error": "In our tests on 31 oxides and halides of Zn, Cd, Ga, In, Ge, Sn or Sb, HSE06's gap was nearly always narrower than the measured one, by 0.55 eV on average."}, "notes": ["HSE06's band edges were sought on its k-mesh, at points where the ground state's bands lie at or near their edges, and where its own levels pointed to a narrower gap. So a place that symmetry doesn't fix is usually taken from those bands, and is only rough.", "The change that spin–orbit coupling makes to the gap is from HSE06 made self-consistent with it.", "Coordinates of k are in the reciprocal axes of the conventional cell."], "values": {"band_gap_eV": 2.84, "gap_type": "indirect, but nearly direct", "valence_top_at": "near k = (0.1, 0, 0)", "conduction_bottom_at": "Γ", "least_direct_gap_eV": 2.85, "least_direct_gap_at": "Γ", "band_gap_with_spin_orbit_eV": 2.84, "least_direct_gap_with_spin_orbit_eV": 2.85}, "structure": {"cell": {"a": 6.15, "c": 9.988}, "sites": [["Rb", "2b", "1/3", "2/3", 0], ["Zn", "2a", 0, 0, 0.0693], ["Zn", "6c", 0.1733, 0.8267, 0.3152], ["Sb", "2b", "1/3", "2/3", 0.627], ["O", "2a", 0, 0, 0.2642], ["O", "6c", 0.1784, 0.8216, 0.511], ["O", "6c", 0.4883, 0.5117, 0.7416]], "relaxed_in": "r²SCAN", "starting_structure": "a guess, made by putting other elements into another crystal's structure, and relaxing or resizing it with learned potentials"}, "ground_state": {"method": "r²SCAN", "program": "dft", "energy_above_hull_meV_per_atom": 0, "band_gap_eV": 1.65, "band_gap_with_spin_orbit_eV": 1.65, "magnetic_order": "none"}, "notes_on_the_results": {"notes": ["At their nearest, the two edges' k-points lie 0.11 Å⁻¹ apart."]}, "run_times": {"this_property": ["HSE06 single point with band energies, 2 runs (26 atoms): 12 s (18 k-points, bands at 1 k-point) and 33 s (48 k-points, bands at 5 k-points) on 16 vCPUs (AMD EPYC).", "HSE06+SOC single point with band energies (26 atoms, 18 k-points, bands at 1 k-point): 1.8 min on 32 vCPUs (Intel Xeon).", "Together these used 70 vCPU-minutes."]}}